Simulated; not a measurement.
{"material": "P-6m2 ZrTe(10-10) on I4₁/a CaMoO₄(001)", "family": "metals on semiconductors and insulators", "design": {"substrate": "CaMoO4", "film": "ZrTe", "fit": 1}, "method": "One abrupt interface between two stoichiometric slabs in vacuum, at 0 K, with the film strained to the substrate. Indices are on the axes of each space group's standard setting. Each crystal was relaxed beforehand in r²SCAN+rVV10 in VASP. The learned potential PET-MAD ranked its faces and endings, and with D3 chose the arrangement, and but for magnetic metals and some other magnets set the film's thinning and inner displacements and each slab's far face, which DFT holds as they are. r²SCAN+rVV10 in our DFT code (PAW, 480 eV, dipole correction) relaxed up to 6 Å on each side of the interface, and the same atoms of each slab alone, for up to three pairs of endings. The values are those of the pair with the highest work of separation less the cost of its two cuts, which is the potential's less what the bare slabs gain in DFT. Band edges are those of the unstrained bulk crystals in HSE06, plus any spin–orbit shift from r²SCAN in VASP, lined up by the atoms' potentials in each slab's middle, and followed to the interface along any field there.", "check_against_measurements": {"summary": "The barriers were compared with published measurements on 249 pairs, whatever face was measured and with a pair's two barriers related by its measured gap, and were 0.45 eV off for electrons and 0.53 for holes (root mean square), with the largest misses on wide gaps. Their differences between two substrates under one metal beat predicting none, though for electrons only narrowly without the gaps of over 5 eV, but those between two metals on one substrate didn't: they were 0.44 eV off against 0.38, though 70% of those measured at 0.2 eV or more had the right sign. The works were compared with those of 62 pairs, mostly from liquid drops on ceramics or glass and then raised by 28% (the median by which the solid metals' calculated surface energies exceed their liquids' measured surface tensions), and were 0.76 J/m² too high on average, most of all on nitrides, SiC and diamond, and their differences were worse than predicting none (1.04 against 0.54 J/m²). The dipole is unchecked. Where two metals' barriers were calculated to differ by 0.65 eV or more, the measured difference was typically a third of that, so a ranking of metals is the calculation's, and may not hold in real contacts. The 25 electron barriers that were calculated at 0.6 eV or less, with 1.5 eV or more for holes, were 0.5 eV too low on average. About a fifth of the library was added after this comparison: most of its magnets, ordered alloys and semimetals, every crystal of over 24 atoms, and those with Pr, Nd or a noble gas. Eleven electron barriers with those metals, seven of them Cr's, were then 0.77 eV off, or 0.43 without Cr on BN, which was 2.2 eV too low. Three more were stopped unfinished.", "properties": {"electron barrier": {"bar": "missed, with an error in a change of substrate of 0.63 eV, against a bar of 0.40 and 1.31 for predicting no change", "least_change_taken_as_resolved": "0.65 eV"}, "hole barrier": {"bar": "missed, with an error in a change of substrate of 0.80 eV, against a bar of 0.40 and 1.71 for predicting no change", "least_change_taken_as_resolved": "0.8 eV"}}, "failed": {"a barrier's change between two metals on one substrate": "an error of 0.44 eV, against a bar of 0.40 and 0.38 for predicting no change", "work of separation": "an error in a change of 1.04 J/m², against a bar of 0.45 and 0.54 for predicting no change"}}, "known_limit": "Against measurements of liquid metals on crystals with a gap, this method's works of separation did worse than predicting no change. They are those of ideal, clean faces, and can be many times the measured ones, above all on diamond, SiC and nitrides. Our DFT code often warns that a k-mesh, which is shifted off Γ, lacks the crystal's symmetry. For 107 bulk crystals with that warning, the HSE06 gaps were within 0.1 eV of VASP's. Its effect on the slabs is untested.", "warnings": ["Nothing tests how far the two crystals would react in time, or whether this interface could be grown. Other faces, endings or oxygen contents can give very different values."], "substrate": {"formula": "CaMoO4", "space_group": "I4_1/a", "lattice_lengths_A": [5.209, 5.209, 11.305], "face": "(001)", "cells_in_the_ending": 1, "outer_planes_before_relaxing": "O₂, CaMo at 1.0 Å, O₂ at 1.9 Å, O₂ at 2.8 Å", "on_the_relaxed_bare_face": "each element's outermost atom lies at a depth of 0.0 Å for O, 1.0 Å for Mo and 1.0 Å for Ca", "hse06_gap_eV": 4.82, "r2scan_rvv10_gap_without_spin_orbit_coupling_eV": 3.75, "spin_orbit_coupling_included": true, "bare_ionisation_energy_eV": 8.49, "bare_electron_affinity_eV": 3.67}, "film": {"formula": "ZrTe", "space_group": "P-6m2", "lattice_lengths_A": [3.785, 3.785, 3.873], "face": "(10-10)", "cells_in_the_ending": 1, "outer_planes_before_relaxing": "Te, Zr at 1.1 Å", "on_the_relaxed_bare_face": "each element's outermost atom lies at a depth of 0.0 Å for Te and 1.3 Å for Zr", "note": "The lattice lengths are the unstrained crystal's, and the bare levels the strained film's.", "bare_work_function_eV": 4.47}, "fit": "2 cells of ZrTe(10-10) on 1 of CaMoO₄(001), with [1-213] along [100], in 27.1 Å² and 58 atoms; the film is strained by −2.7% and −4.9% in the plane and +4.3% along its normal", "values": {"electron_barrier_eV": 0.99, "hole_barrier_eV": 3.83, "work_of_separation_J_per_m2": 0.39, "shortest_distance_across_A": 3.31, "interface_dipole_eV": -0.2}, "standard_errors": {}, "definitions": {"electron_barrier_eV": "The substrate's conduction edge less the Fermi level.", "hole_barrier_eV": "The Fermi level less the substrate's valence edge.", "work_of_separation_J_per_m2": "The energy to part the interface into two relaxed slabs, with the film still strained.", "shortest_distance_across_A": "The shortest distance between an atom of the substrate and one of the film.", "interface_dipole_eV": "How far joining raises the film's levels against the substrate's, from where a common vacuum level puts them."}, "search": ["the learned potential PET-MAD, with D3's dispersion, relaxed 32 placings, and has a work of separation of 0.45 J/m² for this one", "CaMoO₄ ends, before relaxing and in one cell of its face, in O₂, CaMo at 1.0 Å, O₂ at 1.9 Å, O₂ at 2.8 Å", "ZrTe ends, before relaxing and in one cell of its face, in Te, Zr at 1.1 Å"], "other_endings": [], "bonding": "shortest distance across 3.31 Å (Te–O, the film's atom first); contacts within 1.17 times their covalent radii and 0.7 Å of both atoms' shortest: none", "structure": {"cell_A": [[5.209, 0.0, 0.0], [0.0, 5.209, 0.0], [0.0, 0.0, 46.08]], "symbols": "O O Ca Mo O O O O Ca Mo O O O O Ca Mo O O O O Ca Mo O O O O Ca Mo O O O O Ca Mo O O O O Ca Mo O O Zr Te Zr Te Zr Te Zr Te Zr Te Zr Te Zr Te Zr Te", "substrate_atoms": 42, "positions_from_the_learned_potential_A": [[0.88, 4.06, 6.7], [4.33, 1.16, 6.71], [2.6, 2.6, 7.73], [5.21, 0.0, 7.68], [3.92, 4.32, 8.58], [1.28, 0.89, 8.58], [1.26, 3.45, 9.52], [3.96, 1.76, 9.52], [2.6, 0.0, 10.46], [5.21, 2.6, 10.46], [4.41, 3.85, 11.43], [0.8, 1.36, 11.43], [3.4, 1.34, 12.34], [1.81, 3.87, 12.34], [0.0, 0.0, 13.31], [2.6, 2.6, 13.31], [1.34, 1.81, 14.28], [3.87, 3.4, 14.28], [3.87, 0.8, 15.17], [1.34, 4.41, 15.17], [0.0, 2.6, 16.14], [2.6, 0.0, 16.14], [1.81, 1.26, 17.1], [3.4, 3.95, 17.1], [0.8, 3.95, 17.99], [4.41, 1.26, 17.99], [2.6, 2.6, 18.96], [0.0, 0.0, 18.96], [3.95, 4.41, 19.93], [1.26, 0.8, 19.93], [1.25, 3.41, 20.85], [3.96, 1.8, 20.85], [2.6, 0.0, 21.78], [0.0, 2.6, 21.81], [4.36, 3.85, 22.77], [0.85, 1.36, 22.77], [3.5, 1.32, 23.69], [1.72, 3.89, 23.69], [0.0, 5.21, 24.55], [2.61, 2.61, 24.57], [1.45, 1.72, 25.56], [3.76, 3.49, 25.56], [2.63, 5.2, 39.38], [2.63, 2.6, 38.32], [3.92, 3.91, 36.08], [3.92, 1.3, 34.9], [2.62, 0.0, 32.69], [2.62, 2.61, 31.48], [3.92, 3.89, 29.25], [3.93, 1.27, 27.93], [0.02, 2.6, 39.38], [0.02, 5.2, 38.32], [1.32, 1.3, 36.08], [1.32, 3.91, 34.9], [0.01, 2.61, 32.68], [0.01, 0.0, 31.47], [1.32, 1.33, 29.25], [1.3, 3.94, 27.93]], "relaxed_positions_A": [[0.88, 4.06, 6.7], [4.33, 1.16, 6.71], [2.6, 2.6, 7.73], [5.21, 0.0, 7.68], [3.92, 4.32, 8.58], [1.28, 0.89, 8.58], [1.26, 3.45, 9.52], [3.96, 1.76, 9.52], [2.6, 0.0, 10.46], [5.21, 2.6, 10.46], [4.41, 3.85, 11.43], [0.8, 1.36, 11.43], [3.4, 1.34, 12.34], [1.81, 3.87, 12.34], [0.0, 0.0, 13.31], [2.6, 2.6, 13.31], [1.34, 1.81, 14.28], [3.87, 3.4, 14.28], [3.87, 0.8, 15.17], [1.34, 4.41, 15.17], [0.0, 2.6, 16.14], [2.6, 0.0, 16.14], [1.81, 1.26, 17.1], [3.4, 3.95, 17.1], [0.8, 3.95, 17.99], [4.41, 1.26, 17.99], [2.6, 2.6, 18.96], [0.0, 0.0, 18.96], [3.95, 4.41, 19.93], [1.26, 0.8, 19.93], [1.24, 3.41, 20.83], [3.97, 1.8, 20.83], [2.61, 0.0, 21.79], [0.0, 2.6, 21.81], [4.35, 3.85, 22.75], [0.86, 1.36, 22.75], [3.51, 1.32, 23.63], [1.7, 3.89, 23.63], [0.0, 5.21, 24.56], [2.61, 2.61, 24.52], [1.47, 1.72, 25.51], [3.75, 3.49, 25.51], [2.62, 5.2, 39.36], [2.62, 2.6, 38.3], [3.92, 3.91, 36.06], [3.92, 1.3, 34.88], [2.61, 0.0, 32.64], [2.61, 2.61, 31.47], [3.91, 3.9, 29.27], [3.93, 1.28, 27.97], [0.01, 2.6, 39.36], [0.02, 5.2, 38.3], [1.31, 1.3, 36.06], [1.31, 3.91, 34.88], [0.01, 2.61, 32.64], [0.01, 0.0, 31.46], [1.32, 1.32, 29.27], [1.3, 3.93, 27.97]], "largest_force_eV_per_A": 0.048}, "run_times": ["structure search with the learned potential PET-MAD and D3 (58 atoms): 123 s on 16 vCPUs (AMD EPYC).", "r²SCAN+rVV10 potentials and edges of a bulk crystal in our DFT code (12 atoms): 6 s on 16 vCPUs (AMD EPYC).", "HSE06 band edges of a bulk crystal in our DFT code (12 atoms): 10 s on 16 vCPUs (AMD EPYC).", "r²SCAN+rVV10 relaxation of a slab in our DFT code, 3 runs (16 to 58 atoms): 50 to 285 s each on 16 vCPUs (AMD EPYC, Intel Xeon).", "r²SCAN+rVV10 single point of a slab in our DFT code, 3 runs (16 to 58 atoms): 17 to 92 s each on 16 vCPUs (AMD EPYC, Intel Xeon)."]}